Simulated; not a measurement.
{"material": "P3₁21 GeO₂(10-11) on R-3m B(11-20)", "family": "junctions of semiconductors and insulators", "design": {"substrate": "B", "film": "GeO2 P3_121", "fit": 1}, "method": "One abrupt interface between two stoichiometric slabs in vacuum, at 0 K, with the film strained to the substrate. Indices are on the axes of each space group's standard setting. Each crystal was relaxed beforehand in r²SCAN+rVV10 in VASP. The learned potential PET-MAD ranked its faces and endings, and with D3 chose the arrangement, and but for magnetic metals and some other magnets set the film's thinning and inner displacements and each slab's far face, which DFT holds as they are. r²SCAN+rVV10 in our DFT code (PAW, 480 eV, dipole correction) relaxed up to 6 Å on each side of the interface, and the same atoms of each slab alone, for up to three pairs of endings. The values are those of the pair with the highest work of separation less the cost of its two cuts, which is the potential's less what the bare slabs gain in DFT. That pair's bare film is then compared, by its shape, with a table, made once beforehand, of the substrates that this library's calculations relaxed for the same cut of its face. Here the most like of them lies clearly above the lowest in a cell that tiles this one, of those with no more paired anions. So the film is also started from that lowest slab, strained to fit, and relaxed and run in the same way as the search's. It ends 0.37 J/m² lower, so the work of separation, the film's bare levels and the dipole are that film's. The field that carries the film's band edges to the interface in the joined cell is still fitted with the search's own film. Band edges are those of the unstrained bulk crystals in HSE06, plus any spin–orbit shift, lined up by the atoms' potentials in each slab's middle, and followed to the interface along any field there. The spin–orbit shifts of GeO₂ are from r²SCAN in VASP.", "check_against_measurements": {"summary": "The valence offsets were compared with published measurements on 103 pairs, whatever face was measured, and the conduction offsets on 40, many of them derived from measured gaps. They were 0.91 and 0.93 eV off (root mean square). Half of the valence offsets were within 0.38 eV, but 19 missed by over 1 eV, and the worst by 3.9 eV. Sorted afterwards, those with a face that is said to be made neutral by a partly filled plane, or with a warning of a field, did no better than predicting no change, and those with a gap of over 6 eV were about 1.2 eV off. The work and the dipole are unchecked. About a fifth of the library was added after this comparison: most of its magnets, ordered alloys and semimetals, every crystal of over 24 atoms, and those with Pr, Nd or a noble gas.", "properties": {"valence offset": {"bar": "missed, with a mean error in a change of 0.92 eV, against a bar of 0.35 and 1.76 for predicting no change", "least_change_taken_as_resolved": "0.95 eV"}, "conduction offset": {"bar": "missed, with a mean error in a change of 0.70 eV, against a bar of 0.35 and 1.42 for predicting no change", "least_change_taken_as_resolved": "0.95 eV"}}}, "known_limit": "Our DFT code often warns that a k-mesh, which is shifted off Γ, lacks the crystal's symmetry. For 107 bulk crystals with that warning, the HSE06 gaps were within 0.1 eV of VASP's. Its effect on the slabs is untested.", "warnings": ["Nothing tests how far the two crystals would react in time, or whether this interface could be grown. Other faces, endings or oxygen contents can give very different values."], "caution": "Some of these results are doubtful; see the notes after them.", "substrate": {"formula": "B", "space_group": "R-3m", "lattice_lengths_A": [4.896, 4.896, 12.508], "face": "(11-20)", "cells_in_the_ending": 1, "outer_planes_before_relaxing": "B₂, B₂ at 0.6 Å, B₄ at 1.4 Å, B₄ at 2.4 Å (the cut goes through a plane of B₄, and leaves it partly filled, with B₂)", "hse06_gap_eV": 2.05, "r2scan_rvv10_gap_without_spin_orbit_coupling_eV": 1.59, "spin_orbit_coupling_included": false, "bare_ionisation_energy_eV": 4.12, "bare_electron_affinity_eV": 2.07}, "film": {"formula": "GeO2", "space_group": "P3_121", "lattice_lengths_A": [4.927, 4.927, 5.651], "face": "(10-11)", "cells_in_the_ending": 1, "outer_planes_before_relaxing": "O, GeO at 0.9 Å, GeO₂ at 1.3 Å, GeO at 1.8 Å", "on_the_relaxed_bare_face": "each element's outermost atom lies at a depth of 0.0 Å for O and 1.1 Å for Ge", "note": "The lattice lengths are the unstrained crystal's, and the bare levels the strained film's.", "hse06_gap_eV": 5.43, "r2scan_rvv10_gap_without_spin_orbit_coupling_eV": 4.14, "spin_orbit_coupling_included": true, "bare_ionisation_energy_eV": 9.53, "bare_electron_affinity_eV": 4.1}, "fit": "2 cells of GeO₂(10-11) on 2 of B(11-20), with [1-210] along [1-10-1], in 70.7 Å² and 276 atoms; the film is strained by +3.2% and −1.8% in the plane and +0.2% along its normal", "values": {"valence_offset_eV": -5.16, "conduction_offset_eV": -1.78, "work_of_separation_J_per_m2": 2.58, "shortest_distance_across_A": 1.42, "interface_dipole_eV": 0.25, "alignment": "staggered (type II), with the lower conduction edge in GeO₂ and the higher valence edge in B"}, "standard_errors": {"valence_offset_eV": 0.2, "conduction_offset_eV": 0.2, "interface_dipole_eV": 0.2}, "definitions": {"valence_offset_eV": "The film's valence edge less the substrate's.", "conduction_offset_eV": "The film's conduction edge less the substrate's.", "work_of_separation_J_per_m2": "The energy to part the interface into two relaxed slabs, with the film still strained.", "shortest_distance_across_A": "The shortest distance between an atom of the substrate and one of the film.", "interface_dipole_eV": "How far joining raises the film's levels against the substrate's, from where a common vacuum level puts them.", "standard_errors": "Rough allowances for tied endings, a field in a slab, charge in r²SCAN's bands or a semimetal's gap on the k-mesh. They aren't statistical, and leave out the method's own error."}, "search": ["the learned potential PET-MAD, with D3's dispersion, relaxed 32 placings, and has a work of separation of 3.50 J/m² for this one, against its own bare slabs", "B ends, before relaxing and in one cell of its face, in B₂, B₂ at 0.6 Å, B₄ at 1.4 Å, B₄ at 2.4 Å (the cut goes through a plane of B₄, and leaves it partly filled, with B₂)", "GeO₂ ends, before relaxing and in one cell of its face, in O, GeO at 0.9 Å, GeO₂ at 1.3 Å, GeO at 1.8 Å", "GeO₂ is chiral, and the search may have laid it in either hand"], "other_endings": [], "bonding": "shortest distance across 1.42 Å (O–B, the film's atom first); contacts within 1.17 times their covalent radii and 0.7 Å of both atoms' shortest: O–B 8.5 per nm² at 1.42–1.57 Å, Ge–B 2.8 per nm² at 2.04–2.18 Å", "structure": {"cell_A": [[5.037, 0.0, 0.0], [0.557, 14.038, 0.0], [0.0, 0.0, 50.4]], "symbols": "B B B B B B B B B B B B B B B B B B B B B B B B B B B B B B B B B B B B B B B B B B B B B B B B B B B B B B B B B B B B B B B B B B B B B B B B B B B B B B B B B B B B B B B B B B B B B B B B B B B B B B B B B B B B B B B B B B B B B B B B B B B B B B B B B B B B B B B B B B B B B B B B B B B B B B B B B B B B B B B B B B B B B B B B O O Ge O Ge O Ge O O O O Ge O Ge O Ge O O O O Ge O Ge O Ge O O O O Ge O Ge O Ge O O O O Ge O Ge O Ge O O O O Ge O Ge O Ge O O O O Ge O Ge O Ge O O O O Ge O Ge O Ge O O O O Ge O Ge O Ge O O O O Ge O Ge O Ge O O O O Ge O Ge O Ge O O O O Ge O Ge O Ge O O", "substrate_atoms": 168, "positions_from_the_learned_potential_A": [[0.84, 3.04, 6.6], [4.49, 3.97, 6.59], [4.48, 2.41, 7.12], [0.83, 4.59, 7.12], [1.85, 3.44, 7.91], [3.47, 3.57, 7.91], [4.4, 5.17, 7.95], [0.92, 1.84, 7.95], [0.96, 4.7, 8.8], [4.36, 2.31, 8.79], [3.55, 6.45, 8.79], [1.77, 0.56, 8.79], [4.45, 4.02, 9.34], [0.87, 2.99, 9.34], [1.96, 5.89, 9.41], [3.36, 1.13, 9.41], [4.48, 6.93, 10.3], [0.84, 0.08, 10.29], [1.86, 1.53, 10.29], [3.46, 5.48, 10.3], [3.37, 1.17, 11.17], [1.95, 5.85, 11.16], [0.86, 2.99, 11.29], [4.46, 4.03, 11.29], [1.8, 0.52, 11.73], [3.52, 6.5, 11.73], [4.33, 2.33, 11.86], [0.98, 4.69, 11.86], [1.83, 3.44, 12.73], [3.49, 3.58, 12.73], [4.49, 5.06, 12.73], [0.82, 1.96, 12.73], [0.98, 4.69, 13.61], [4.33, 2.33, 13.61], [3.52, 6.5, 13.74], [1.8, 0.52, 13.74], [4.46, 4.03, 14.18], [0.86, 2.99, 14.18], [1.95, 5.84, 14.31], [3.36, 1.18, 14.31], [4.49, 6.95, 15.18], [0.83, 0.07, 15.18], [1.84, 1.55, 15.18], [3.48, 5.47, 15.18], [3.36, 1.18, 16.05], [1.95, 5.84, 16.05], [0.86, 2.99, 16.19], [4.46, 4.03, 16.19], [1.8, 0.52, 16.63], [3.52, 6.5, 16.63], [4.33, 2.33, 16.76], [0.98, 4.69, 16.76], [1.83, 3.44, 17.63], [3.49, 3.58, 17.63], [4.49, 5.06, 17.63], [0.82, 1.96, 17.63], [0.98, 4.69, 18.5], [4.33, 2.33, 18.5], [3.52, 6.5, 18.64], [1.8, 0.52, 18.64], [4.44, 4.02, 19.05], [0.88, 3.01, 19.06], [1.93, 5.86, 19.19], [3.38, 1.16, 19.21], [4.47, 6.93, 20.05], [0.85, 0.09, 20.09], [1.87, 1.53, 20.07], [3.43, 5.49, 20.05], [3.36, 1.13, 20.96], [1.94, 5.9, 20.93], [0.85, 3.05, 20.99], [4.42, 4.03, 20.95], [1.77, 0.6, 21.58], [3.52, 6.46, 21.53], [4.35, 2.34, 21.55], [0.91, 4.76, 21.56], [1.8, 3.54, 22.41], [3.45, 3.58, 22.34], [4.36, 5.14, 22.3], [0.88, 1.96, 22.36], [0.75, 4.89, 23.31], [4.39, 2.34, 23.29], [4.28, 4.1, 23.72], [0.87, 3.06, 23.78], [1.11, 10.06, 6.6], [4.76, 10.99, 6.59], [4.76, 9.43, 7.12], [1.11, 11.61, 7.12], [2.13, 10.46, 7.91], [3.75, 10.59, 7.91], [4.68, 12.19, 7.95], [1.2, 8.86, 7.95], [1.24, 11.72, 8.8], [4.64, 9.32, 8.79], [3.83, 13.47, 8.79], [2.05, 7.58, 8.79], [4.73, 11.04, 9.34], [1.15, 10.01, 9.34], [2.24, 12.91, 9.41], [3.64, 8.15, 9.41], [4.76, 13.95, 10.3], [1.12, 7.1, 10.29], [2.14, 8.55, 10.29], [3.74, 12.5, 10.3], [3.65, 8.19, 11.17], [2.22, 12.87, 11.16], [1.14, 10.01, 11.29], [4.74, 11.05, 11.29], [2.08, 7.54, 11.73], [3.8, 13.52, 11.73], [4.61, 9.35, 11.86], [1.26, 11.71, 11.86], [2.11, 10.46, 12.73], [3.77, 10.6, 12.73], [4.77, 12.08, 12.73], [1.1, 8.98, 12.73], [1.26, 11.71, 13.61], [4.61, 9.35, 13.61], [3.8, 13.52, 13.74], [2.08, 7.54, 13.74], [4.74, 11.05, 14.18], [1.14, 10.01, 14.18], [2.23, 12.86, 14.31], [3.64, 8.2, 14.31], [4.77, 13.97, 15.18], [1.11, 7.09, 15.18], [2.11, 8.57, 15.18], [3.76, 12.49, 15.18], [3.64, 8.2, 16.05], [2.23, 12.86, 16.05], [1.14, 10.01, 16.19], [4.74, 11.05, 16.19], [2.08, 7.54, 16.63], [3.8, 13.52, 16.63], [4.61, 9.35, 16.76], [1.26, 11.71, 16.76], [2.11, 10.46, 17.63], [3.77, 10.6, 17.63], [4.77, 12.08, 17.63], [1.1, 8.98, 17.63], [1.26, 11.71, 18.5], [4.61, 9.35, 18.5], [3.8, 13.52, 18.64], [2.08, 7.54, 18.64], [4.72, 11.03, 19.08], [1.15, 10.02, 19.07], [2.22, 12.87, 19.22], [3.65, 8.19, 19.19], [4.76, 13.94, 20.09], [1.11, 7.12, 20.05], [2.15, 8.57, 20.06], [3.73, 12.49, 20.09], [3.64, 8.15, 20.94], [2.24, 12.91, 20.99], [1.16, 10.0, 21.05], [4.74, 11.0, 21.07], [2.05, 7.58, 21.54], [3.84, 13.44, 21.6], [4.66, 9.28, 21.63], [1.26, 11.72, 21.68], [2.14, 10.45, 22.49], [3.79, 10.49, 22.49], [4.72, 12.1, 22.48], [1.2, 8.86, 22.4], [1.17, 11.61, 23.4], [4.81, 9.22, 23.37], [4.7, 10.93, 23.9], [1.27, 9.92, 23.87], [4.32, 6.54, 43.81], [2.23, 4.54, 43.07], [1.92, 8.58, 41.71], [5.06, 2.78, 42.54], [3.38, 5.83, 42.65], [2.51, 1.78, 42.04], [1.63, 3.3, 42.07], [2.34, 6.94, 41.61], [4.16, 5.13, 41.16], [1.59, 3.7, 40.35], [4.41, 1.89, 39.74], [3.96, 5.83, 39.6], [4.88, 7.33, 39.33], [0.48, 3.26, 39.12], [2.38, 6.1, 38.92], [1.45, 7.54, 38.71], [4.51, 4.54, 38.54], [1.44, 2.77, 37.77], [1.6, 7.99, 37.05], [4.5, 6.37, 36.23], [1.28, 3.3, 36.1], [2.16, 4.79, 35.83], [0.56, 7.63, 35.69], [4.66, 3.55, 35.64], [3.81, 5.04, 35.33], [1.89, 1.99, 35.12], [1.62, 7.24, 34.35], [4.02, 5.44, 33.63], [1.88, 3.82, 32.81], [1.46, 7.77, 32.69], [4.58, 2.24, 32.42], [2.98, 5.08, 32.28], [4.84, 8.02, 32.23], [1.19, 2.49, 31.91], [2.06, 6.46, 31.71], [4.04, 4.69, 30.94], [1.4, 2.89, 30.22], [2.01, 8.37, 29.29], [3.95, 5.37, 29.34], [4.82, 6.84, 29.04], [0.25, 2.49, 29.03], [2.32, 5.59, 28.79], [1.4, 7.02, 28.38], [4.76, 4.08, 28.43], [1.17, 2.1, 27.58], [1.34, 7.46, 26.67], [4.05, 6.06, 26.1], [0.65, 3.35, 26.49], [1.65, 4.78, 26.3], [0.36, 6.87, 25.34], [3.96, 3.17, 26.22], [3.22, 4.65, 25.37], [4.33, 8.32, 24.53], [1.25, 6.06, 24.04], [2.08, 13.56, 43.81], [5.02, 11.56, 43.07], [4.16, 1.56, 41.71], [2.82, 9.8, 42.54], [1.14, 12.85, 42.65], [5.3, 8.8, 42.04], [4.42, 10.32, 42.07], [5.14, 13.96, 41.61], [1.92, 12.15, 41.16], [4.39, 10.72, 40.35], [2.17, 8.91, 39.74], [1.72, 12.85, 39.6], [2.09, 0.31, 39.33], [3.28, 10.28, 39.12], [5.18, 13.12, 38.92], [3.69, 0.52, 38.71], [2.27, 11.56, 38.54], [4.24, 9.79, 37.77], [3.84, 0.97, 37.05], [2.26, 13.39, 36.23], [4.08, 10.32, 36.1], [4.96, 11.81, 35.83], [2.8, 0.61, 35.69], [2.42, 10.57, 35.64], [1.57, 12.06, 35.33], [4.68, 9.01, 35.12], [3.86, 0.22, 34.35], [1.78, 12.46, 33.63], [4.68, 10.84, 32.81], [3.7, 0.75, 32.69], [2.34, 9.26, 32.42], [0.74, 12.1, 32.28], [2.04, 1.0, 32.23], [3.99, 9.51, 31.91], [4.86, 13.48, 31.71], [1.8, 11.71, 30.94], [4.19, 9.91, 30.22], [4.05, 1.36, 29.42], [1.57, 12.3, 29.3], [2.41, 13.81, 29.0], [3.14, 9.62, 28.85], [4.97, 12.6, 28.72], [3.48, 0.02, 28.42], [2.27, 11.04, 28.32], [3.87, 9.11, 27.3], [3.56, 0.45, 26.72], [1.62, 0.01, 24.74], [3.42, 9.51, 25.68], [4.07, 11.09, 25.19], [2.77, 1.17, 25.32], [1.77, 9.46, 25.13], [1.82, 12.41, 25.28], [1.51, 2.59, 25.04], [3.87, 1.27, 24.02]], "relaxed_positions_A": [[0.84, 3.04, 6.6], [4.49, 3.97, 6.59], [4.48, 2.41, 7.12], [0.83, 4.59, 7.12], [1.85, 3.44, 7.91], [3.47, 3.57, 7.91], [4.4, 5.17, 7.95], [0.92, 1.84, 7.95], [0.96, 4.7, 8.8], [4.36, 2.31, 8.79], [3.55, 6.45, 8.79], [1.77, 0.56, 8.79], [4.45, 4.02, 9.34], [0.87, 2.99, 9.34], [1.96, 5.89, 9.41], [3.36, 1.13, 9.41], [4.48, 6.93, 10.3], [0.84, 0.08, 10.29], [1.86, 1.53, 10.29], [3.46, 5.48, 10.3], [3.37, 1.17, 11.17], [1.95, 5.85, 11.16], [0.86, 2.99, 11.29], [4.46, 4.03, 11.29], [1.8, 0.52, 11.73], [3.52, 6.5, 11.73], [4.33, 2.33, 11.86], [0.98, 4.69, 11.86], [1.83, 3.44, 12.73], [3.49, 3.58, 12.73], [4.49, 5.06, 12.73], [0.82, 1.96, 12.73], [0.98, 4.69, 13.61], [4.33, 2.33, 13.61], [3.52, 6.5, 13.74], [1.8, 0.52, 13.74], [4.46, 4.03, 14.18], [0.86, 2.99, 14.18], [1.95, 5.84, 14.31], [3.36, 1.18, 14.31], [4.49, 6.95, 15.18], [0.83, 0.07, 15.18], [1.84, 1.55, 15.18], [3.48, 5.47, 15.18], [3.36, 1.18, 16.05], [1.95, 5.84, 16.05], [0.86, 2.99, 16.19], [4.46, 4.03, 16.19], [1.8, 0.52, 16.63], [3.52, 6.5, 16.63], [4.33, 2.33, 16.76], [0.98, 4.69, 16.76], [1.83, 3.44, 17.63], [3.49, 3.58, 17.63], [4.49, 5.06, 17.63], [0.82, 1.96, 17.63], [0.98, 4.69, 18.5], [4.33, 2.33, 18.5], [3.52, 6.5, 18.64], [1.8, 0.52, 18.64], [4.45, 4.02, 19.08], [0.87, 3.0, 19.08], [1.94, 5.85, 19.21], [3.38, 1.16, 19.22], [4.48, 6.94, 20.07], [0.84, 0.08, 20.1], [1.85, 1.54, 20.07], [3.46, 5.48, 20.07], [3.36, 1.14, 20.97], [1.94, 5.88, 20.95], [0.84, 3.05, 21.04], [4.43, 4.03, 21.0], [1.76, 0.6, 21.59], [3.53, 6.45, 21.56], [4.33, 2.33, 21.6], [0.93, 4.76, 21.62], [1.8, 3.54, 22.49], [3.46, 3.57, 22.42], [4.38, 5.15, 22.37], [0.87, 1.94, 22.4], [0.79, 4.87, 23.38], [4.4, 2.32, 23.34], [4.33, 4.08, 23.79], [0.88, 3.02, 23.83], [1.11, 10.06, 6.6], [4.76, 10.99, 6.59], [4.76, 9.43, 7.12], [1.11, 11.61, 7.12], [2.13, 10.46, 7.91], [3.75, 10.59, 7.91], [4.68, 12.19, 7.95], [1.2, 8.86, 7.95], [1.24, 11.72, 8.8], [4.64, 9.32, 8.79], [3.83, 13.47, 8.79], [2.05, 7.58, 8.79], [4.73, 11.04, 9.34], [1.15, 10.01, 9.34], [2.24, 12.91, 9.41], [3.64, 8.15, 9.41], [4.76, 13.95, 10.3], [1.12, 7.1, 10.29], [2.14, 8.55, 10.29], [3.74, 12.5, 10.3], [3.65, 8.19, 11.17], [2.22, 12.87, 11.16], [1.14, 10.01, 11.29], [4.74, 11.05, 11.29], [2.08, 7.54, 11.73], [3.8, 13.52, 11.73], [4.61, 9.35, 11.86], [1.26, 11.71, 11.86], [2.11, 10.46, 12.73], [3.77, 10.6, 12.73], [4.77, 12.08, 12.73], [1.1, 8.98, 12.73], [1.26, 11.71, 13.61], [4.61, 9.35, 13.61], [3.8, 13.52, 13.74], [2.08, 7.54, 13.74], [4.74, 11.05, 14.18], [1.14, 10.01, 14.18], [2.23, 12.86, 14.31], [3.64, 8.2, 14.31], [4.77, 13.97, 15.18], [1.11, 7.09, 15.18], [2.11, 8.57, 15.18], [3.76, 12.49, 15.18], [3.64, 8.2, 16.05], [2.23, 12.86, 16.05], [1.14, 10.01, 16.19], [4.74, 11.05, 16.19], [2.08, 7.54, 16.63], [3.8, 13.52, 16.63], [4.61, 9.35, 16.76], [1.26, 11.71, 16.76], [2.11, 10.46, 17.63], [3.77, 10.6, 17.63], [4.77, 12.08, 17.63], [1.1, 8.98, 17.63], [1.26, 11.71, 18.5], [4.61, 9.35, 18.5], [3.8, 13.52, 18.64], [2.08, 7.54, 18.64], [4.73, 11.04, 19.09], [1.14, 10.01, 19.08], [2.22, 12.86, 19.23], [3.65, 8.2, 19.21], [4.76, 13.95, 20.1], [1.11, 7.1, 20.06], [2.13, 8.57, 20.07], [3.74, 12.49, 20.09], [3.63, 8.14, 20.96], [2.23, 12.89, 21.0], [1.16, 9.99, 21.07], [4.76, 11.0, 21.09], [2.06, 7.58, 21.56], [3.83, 13.44, 21.6], [4.67, 9.28, 21.68], [1.27, 11.71, 21.7], [2.13, 10.43, 22.53], [3.79, 10.48, 22.53], [4.72, 12.11, 22.5], [1.2, 8.83, 22.43], [1.15, 11.59, 23.41], [4.8, 9.21, 23.42], [4.69, 10.92, 23.95], [1.27, 9.88, 23.91], [4.13, 6.64, 43.92], [2.04, 4.64, 43.18], [1.74, 8.68, 41.82], [4.88, 2.88, 42.64], [3.2, 5.93, 42.76], [2.32, 1.88, 42.15], [1.44, 3.4, 42.18], [2.16, 7.04, 41.72], [3.98, 5.23, 41.27], [1.41, 3.8, 40.46], [4.23, 1.99, 39.85], [3.78, 5.93, 39.71], [4.7, 7.42, 39.44], [0.29, 3.36, 39.23], [2.2, 6.2, 39.03], [1.27, 7.64, 38.82], [4.32, 4.64, 38.65], [1.26, 2.87, 37.87], [1.42, 8.09, 37.15], [4.32, 6.47, 36.33], [1.1, 3.4, 36.21], [1.98, 4.89, 35.94], [0.38, 7.73, 35.8], [4.47, 3.65, 35.75], [3.63, 5.14, 35.43], [1.7, 2.09, 35.23], [1.43, 7.34, 34.46], [3.83, 5.54, 33.74], [1.7, 3.92, 32.92], [1.27, 7.87, 32.8], [4.4, 2.34, 32.53], [2.8, 5.18, 32.39], [4.65, 8.12, 32.34], [1.01, 2.59, 32.02], [1.88, 6.56, 31.82], [3.85, 4.79, 31.05], [1.21, 2.99, 30.33], [1.86, 8.44, 29.37], [3.77, 5.46, 29.43], [4.65, 6.94, 29.16], [0.09, 2.62, 29.09], [2.12, 5.67, 28.95], [1.22, 7.09, 28.47], [4.57, 4.19, 28.55], [1.12, 2.16, 27.75], [1.27, 7.48, 26.76], [4.04, 6.07, 26.19], [0.72, 3.3, 26.49], [1.72, 4.72, 26.41], [0.35, 6.86, 25.39], [4.03, 3.18, 26.34], [3.28, 4.63, 25.45], [4.33, 8.31, 24.61], [1.3, 6.03, 24.17], [1.89, 13.66, 43.92], [4.84, 11.66, 43.18], [3.98, 1.66, 41.82], [2.64, 9.9, 42.64], [0.96, 12.95, 42.76], [5.12, 8.9, 42.15], [4.24, 10.42, 42.18], [4.95, 14.06, 41.72], [1.74, 12.25, 41.27], [4.2, 10.82, 40.46], [1.99, 9.01, 39.85], [1.54, 12.95, 39.71], [1.9, 0.41, 39.44], [3.09, 10.38, 39.23], [5.0, 13.22, 39.03], [3.51, 0.62, 38.82], [2.08, 11.66, 38.65], [4.05, 9.89, 37.87], [3.66, 1.07, 37.15], [2.08, 13.49, 36.33], [3.89, 10.42, 36.21], [4.78, 11.91, 35.94], [2.62, 0.71, 35.8], [2.24, 10.66, 35.75], [1.39, 12.16, 35.43], [4.5, 9.11, 35.23], [3.67, 0.32, 34.46], [1.59, 12.56, 33.74], [4.5, 10.94, 32.92], [3.51, 0.85, 32.8], [2.16, 9.36, 32.53], [0.56, 12.2, 32.39], [1.86, 1.1, 32.34], [3.81, 9.61, 32.02], [4.68, 13.58, 31.82], [1.61, 11.81, 31.05], [4.01, 10.01, 30.33], [3.93, 1.44, 29.5], [1.43, 12.38, 29.39], [2.3, 13.87, 29.13], [3.0, 9.68, 28.92], [4.83, 12.68, 28.84], [3.35, 0.1, 28.5], [2.12, 11.11, 28.42], [3.8, 9.19, 27.41], [3.46, 0.45, 26.8], [1.59, -0.11, 24.8], [3.41, 9.5, 25.74], [4.06, 11.08, 25.24], [2.74, 1.07, 25.31], [1.76, 9.45, 25.19], [1.75, 12.32, 25.37], [1.53, 2.5, 25.1], [3.92, 1.24, 24.12]], "largest_force_eV_per_A": 0.055}, "notes_on_the_results": {"warnings": ["The slab of B carries a field, by which its levels are put 0.23 eV higher at the interface than in its middle. The values are less sure for that.", "Alone, the slab of B has states deep in its gap, as a face that isn't fully reconstructed does. Its bare levels, the dipole and the work may therefore be far from a real surface's, and so may the line-up where the crystals hardly bond.", "Alone, the slab of GeO₂ has states deep in its gap, as a face that isn't fully reconstructed does. Its bare levels, the dipole and the work may therefore be far from a real surface's, and so may the line-up where the crystals hardly bond.", "In r²SCAN's narrower gaps the two crystals' bands overlap, so charge that passes between them may make the offsets too small.", "The joined cell has rearranged, moving an atom of O in GeO₂ by 1.7 Å, and another search could end elsewhere.", "The crystals have begun to react or mix, and the values include that. These atoms have lost at least half of their shortest bonds to their own crystal, and are bonded to the other: 2 O of GeO₂ (from Ge to B) and 1 Ge of GeO₂ (from O to B).", "Alone, the slab of GeO₂ has rearranged, moving an atom of O by 2.2 Å. Its bare levels are that slab's, and the work is measured against it.", "The joined cell is the search's own, and wasn't started again from the lower bare film, so it may not be the lowest. A lower one would have a higher work, and could have another line-up and dipole.", "The comparison with measurements had each search's own bare slabs and joined cell, so it doesn't test a work that is found this way."]}, "run_times": ["structure search with the learned potential PET-MAD and D3 (276 atoms): 637 s on 16 vCPUs (AMD EPYC).", "r²SCAN+rVV10 potentials and edges of a bulk crystal in our DFT code, 2 runs (9 to 12 atoms): 4 s each on 16 vCPUs (AMD EPYC).", "HSE06 band edges of a bulk crystal in our DFT code, 2 runs (9 to 12 atoms): 7 to 9 s each on 16 vCPUs (AMD EPYC, Intel Xeon).", "r²SCAN+rVV10 relaxation of a slab in our DFT code, 3 runs (108 to 276 atoms): 254 to 901 s each on 16 vCPUs (AMD EPYC, Intel Xeon).", "r²SCAN+rVV10 single point of a slab in our DFT code, 3 runs (108 to 276 atoms): 46 to 177 s each on 16 vCPUs (AMD EPYC, Intel Xeon).", "r²SCAN+rVV10 relaxation of the film that starts from the table's slab in our DFT code (108 atoms): 152 s on 16 vCPUs (Intel Xeon).", "r²SCAN+rVV10 single point of the film that starts from the table's slab in our DFT code (108 atoms): 57 s on 16 vCPUs (Intel Xeon).", "HSE06 band edges of B, at listed points and over the zone, in our DFT code (12 atoms): 10 s on 16 vCPUs (AMD EPYC).", "HSE06 band edges of GeO₂, at listed points and over the zone, in our DFT code (9 atoms): 12 s on 16 vCPUs (Intel Xeon)."]}